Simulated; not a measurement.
{"formula": "Hf3Pd12Zn", "space_group": "P4/mmm", "property": "Bader charges", "method": {"name": "r²SCAN, with Bader's analysis of the density", "program": "our DFT code", "known_error": "In our tests on over 100 crystals, our DFT code's and VASP's mean charges of an element differed by 0.01 e in the median, and by about 0.3 e at most, in perchlorates, where our DFT code's match a calculation with all the electrons."}, "notes": ["Sites are numbered by element in the order of the structure's list, and are given only where an element's atoms differ by 0.05 e or more.", "A Bader charge is not an oxidation state: in a salt it's usually smaller, and in an alloy it also counts how the atoms share the space.", "Our own script averages the atoms' charges, and gives any maximum of the density on a bond between two like atoms of a non-metal or metalloid to those atoms.", "Electrons between the atoms, as in an electride, count as an atom's unless the density has a maximum there.", "The values leave out spin–orbit coupling."], "values": {"mean_charges_e": {"Hf": 1.85, "Pd": -0.5, "Zn": 0.52}, "charges_of_unlike_sites_e": {"Pd1": -0.6, "Pd2": -0.25, "Pd3": -0.58, "Pd4": -0.58, "Pd5": -0.43}, "mean_basin_volumes_Å3": {"Hf": 12.3, "Pd": 16.6, "Zn": 11.8}}, "structure": {"cell": {"a": 3.968, "c": 15.75}, "sites": [["Hf", "1a", 0, 0, 0], ["Hf", "2g", 0, 0, 0.2579], ["Pd", "1c", 0.5, 0.5, 0], ["Pd", "1d", 0.5, 0.5, 0.5], ["Pd", "2h", 0.5, 0.5, 0.2513], ["Pd", "4i", 0, 0.5, 0.1257], ["Pd", "4i", 0, 0.5, 0.3775], ["Zn", "1b", 0, 0, 0.5]], "relaxed_in": "r²SCAN", "starting_structure": "a guess, made by putting other elements into another crystal's structure, and relaxing or resizing it with learned potentials"}, "ground_state": {"method": "r²SCAN", "program": "our DFT code", "energy_above_hull_meV_per_atom": 0, "magnetic_order": "none"}, "run_times": {"this_property": ["Our DFT code, r²SCAN single point with Bader charges (16 atoms, 864 k-points): 50 s on 16 vCPUs (Intel Xeon)."]}}